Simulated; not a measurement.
{"material": "I-42d CuInS₂(103) on C2/c Y₂MoO₆(110)", "family": "junctions of semiconductors and insulators", "design": {"substrate": "Y2MoO6", "film": "CuInS2", "fit": 1}, "method": "One abrupt interface between two stoichiometric slabs in vacuum, at 0 K, with the film strained to the substrate. Indices are on the axes of each space group's standard setting. Each crystal was relaxed beforehand in r²SCAN+rVV10 in VASP. The learned potential PET-MAD ranked its faces and endings, and with D3 chose the arrangement, and but for magnetic metals and some other magnets set the film's thinning and inner displacements and each slab's far face, which DFT holds as they are. r²SCAN+rVV10 in our DFT code (PAW, 480 eV, dipole correction) relaxed up to 6 Å on each side of the interface, and the same atoms of each slab alone, for up to three pairs of endings. The values are those of the pair with the highest work of separation less the cost of its two cuts, which is the potential's less what the bare slabs gain in DFT. Band edges are those of the unstrained bulk crystals in HSE06, plus any spin–orbit shift from r²SCAN in VASP, lined up by the atoms' potentials in each slab's middle, and followed to the interface along any field there.", "check_against_measurements": {"summary": "The valence offsets were compared with published measurements on 103 pairs, whatever face was measured, and the conduction offsets on 40, many of them derived from measured gaps. They were 0.91 and 0.93 eV off (root mean square). Half of the valence offsets were within 0.38 eV, but 19 missed by over 1 eV, and the worst by 3.9 eV. Sorted afterwards, those with a face that is said to be made neutral by a partly filled plane, or with a warning of a field, did no better than predicting no change, and those with a gap of over 6 eV were about 1.2 eV off. The work and the dipole are unchecked. About a fifth of the library was added after this comparison: most of its magnets, ordered alloys and semimetals, every crystal of over 24 atoms, and those with Pr, Nd or a noble gas.", "properties": {"valence offset": {"bar": "missed, with a mean error in a change of 0.92 eV, against a bar of 0.35 and 1.76 for predicting no change", "least_change_taken_as_resolved": "0.95 eV"}, "conduction offset": {"bar": "missed, with a mean error in a change of 0.70 eV, against a bar of 0.35 and 1.42 for predicting no change", "least_change_taken_as_resolved": "0.95 eV"}}}, "known_limit": "Our DFT code often warns that a k-mesh, which is shifted off Γ, lacks the crystal's symmetry. For 107 bulk crystals with that warning, the HSE06 gaps were within 0.1 eV of VASP's. Its effect on the slabs is untested.", "warnings": ["Only those faces of Y₂MoO₆ that have small cells were tried, so it may have one of lower energy.", "Nothing tests how far the two crystals would react in time, or whether this interface could be grown. Other faces, endings or oxygen contents can give very different values."], "caution": "Some of these results are doubtful; see the notes after them.", "substrate": {"formula": "Y2MoO6", "space_group": "C2/c", "lattice_lengths_A": [16.307, 10.98, 5.335], "face": "(110)", "cells_in_the_ending": 1, "outer_planes_before_relaxing": "O, MoO at 1.2 Å, O at 1.5 Å, YO at 2.1 Å (the cut goes through a plane of YO₂, and leaves it partly filled, with O)", "on_the_relaxed_bare_face": "each element's outermost atom lies at a depth of 0.0 Å for O, 1.4 Å for Mo and 2.4 Å for Y", "hse06_gap_eV": 3.33, "r2scan_rvv10_gap_without_spin_orbit_coupling_eV": 2.3, "spin_orbit_coupling_included": true, "bare_ionisation_energy_eV": 7.86, "bare_electron_affinity_eV": 4.53}, "film": {"formula": "CuInS2", "space_group": "I-42d", "lattice_lengths_A": [5.497, 5.497, 11.102], "face": "(103)", "cells_in_the_ending": 1, "outer_planes_before_relaxing": "InS, S at 0.7 Å, InS at 1.2 Å, Cu at 1.8 Å", "on_the_relaxed_bare_face": "each element's outermost atom lies at a depth of 0.0 Å for S, 1.0 Å for In and 2.1 Å for Cu", "note": "The lattice lengths are the unstrained crystal's, and the bare levels the strained film's.", "hse06_gap_eV": 1.19, "r2scan_rvv10_gap_without_spin_orbit_coupling_eV": 0.36, "spin_orbit_coupling_included": true, "bare_ionisation_energy_eV": 6.19, "bare_electron_affinity_eV": 5.0}, "fit": "1 cell of CuInS₂(103) on 1 of Y₂MoO₆(110), with [010] along [001], in 50.6 Å² and 172 atoms; the film is strained by −2.8% and −4.7% in the plane and +3.6% along its normal", "values": {"valence_offset_eV": 2.09, "conduction_offset_eV": -0.05, "work_of_separation_J_per_m2": 0.84, "shortest_distance_across_A": 2.11, "interface_dipole_eV": 0.42, "alignment": "between types I and II, as the two conduction edges are nearly level"}, "standard_errors": {}, "definitions": {"valence_offset_eV": "The film's valence edge less the substrate's.", "conduction_offset_eV": "The film's conduction edge less the substrate's.", "work_of_separation_J_per_m2": "The energy to part the interface into two relaxed slabs, with the film still strained.", "shortest_distance_across_A": "The shortest distance between an atom of the substrate and one of the film.", "interface_dipole_eV": "How far joining raises the film's levels against the substrate's, from where a common vacuum level puts them."}, "search": ["the learned potential PET-MAD, with D3's dispersion, relaxed 64 placings of 4 pairs of endings, and has a work of separation of 0.94 J/m² for this one", "Y₂MoO₆ ends, before relaxing and in one cell of its face, in O, MoO at 1.2 Å, O at 1.5 Å, YO at 2.1 Å (the cut goes through a plane of YO₂, and leaves it partly filled, with O)", "CuInS₂ ends, before relaxing and in one cell of its face, in InS, S at 0.7 Å, InS at 1.2 Å, Cu at 1.8 Å"], "other_endings": ["in the same DFT with CuInS₂ ending in Cu, S at 0.4 Å, Cu at 0.8 Å, InS at 1.4 Å, which ranks 0.13 J/m² behind: valence offset +2.08 eV, conduction offset −0.07 eV, dipole +0.24 eV and work of separation 0.71 J/m², with a bare ionisation energy of 6.03 eV for CuInS₂ and Cu–O nearest across (its joined cell's furthest atom, of O, moved 1.00 Å)", "in the same DFT with Y₂MoO₆ ending in O, O₂ at 1.3 Å, Mo at 1.5 Å, YO₂ at 2.7 Å (the cut goes through a plane of YO₂, and leaves it partly filled, with O) and CuInS₂ ending in Cu, S at 0.4 Å, Cu at 0.8 Å, InS at 1.4 Å, which ranks 0.22 J/m² behind: valence offset +2.16 eV, conduction offset +0.01 eV, dipole −0.54 eV and work of separation 0.62 J/m², with a bare ionisation energy of 8.73 eV for Y₂MoO₆, a bare ionisation energy of 6.03 eV for CuInS₂ and Cu–O nearest across (its joined cell's furthest atom, of O, moved 0.98 Å)"], "bonding": "shortest distance across 2.11 Å (In–O, the film's atom first); contacts within 1.17 times their covalent radii and 0.7 Å of both atoms' shortest: In–O 2.0 per nm² at 2.11 Å, S–Mo 2.0 per nm² at 2.77 Å, S–Y 2.0 per nm² at 2.82 Å", "structure": {"cell_A": [[5.335, 0.0, 0.0], [-2.553, 9.493, 0.0], [0.0, 0.0, 67.2]], "symbols": "O Mo O O O Y O O Y O Mo O O O Y O O Y Y O O Y O O O Mo O Y O O Y O O O O Mo Mo O O O O Y O O Y O Mo O O O Y O O Y Y O O Y O O O Mo O Y O O Y O O O O Mo Mo O O O O Y O O Y O Mo O O O Y O O Y Y O O Y O O O Mo O Y O O Y O O O Mo O Cu S Cu S In S In S Cu S Cu S In S In S Cu S Cu S In S In S Cu S Cu S In S In S Cu S Cu S In S In S Cu S Cu S In S In S Cu S Cu S In S In S Cu S Cu S In S In S", "substrate_atoms": 108, "positions_from_the_learned_potential_A": [[4.6, 0.04, 6.54], [3.66, 0.22, 7.92], [-0.24, 8.56, 7.81], [3.15, 1.96, 8.05], [0.48, 2.31, 8.66], [3.98, 3.81, 8.99], [2.12, 9.16, 9.35], [3.08, 5.72, 9.25], [-1.43, 7.72, 9.58], [2.09, 0.47, 10.21], [1.22, 2.05, 10.21], [2.58, 3.23, 10.59], [0.05, 3.98, 10.6], [0.14, 7.28, 11.03], [1.61, 5.59, 11.15], [2.79, 7.54, 11.52], [0.01, 1.56, 11.46], [1.33, 9.14, 11.62], [4.4, 3.43, 12.61], [2.88, 1.56, 12.71], [2.95, 5.01, 12.79], [-1.1, 6.96, 13.09], [0.29, 5.25, 13.09], [0.3, 8.71, 13.58], [-2.28, 9.39, 13.68], [1.67, 1.02, 13.95], [0.85, 2.62, 14.03], [1.73, 4.89, 14.67], [2.83, 6.86, 14.89], [3.52, 3.26, 14.94], [1.56, 8.6, 15.39], [0.08, 6.72, 15.57], [2.31, 0.78, 15.6], [4.98, 1.17, 16.16], [0.23, 4.16, 16.38], [4.33, 2.81, 16.48], [-1.32, 6.61, 16.71], [2.78, 5.26, 16.82], [-1.96, 8.25, 17.03], [0.7, 8.65, 17.59], [2.94, 2.7, 17.63], [1.45, 0.82, 17.81], [-0.51, 6.16, 18.25], [0.18, 2.56, 18.31], [1.28, 4.54, 18.53], [2.16, 6.81, 19.16], [1.34, 8.41, 19.25], [5.3, 0.03, 19.52], [2.72, 0.72, 19.61], [2.73, 4.18, 20.09], [4.12, 2.46, 20.11], [0.07, 4.42, 20.42], [0.12, 7.86, 20.48], [-1.39, 6.01, 20.6], [1.61, 0.27, 21.55], [2.89, 7.91, 21.67], [0.16, 1.87, 21.73], [1.45, 3.83, 22.04], [2.83, 2.1, 22.06], [2.85, 5.56, 22.54], [0.27, 6.25, 22.63], [1.67, 7.37, 22.91], [0.85, 8.97, 22.99], [4.28, 1.75, 23.63], [0.05, 3.72, 23.84], [0.74, 0.12, 23.9], [-1.22, 5.46, 24.34], [2.63, 3.58, 24.53], [2.31, 7.13, 24.56], [-0.36, 7.52, 25.12], [2.78, 1.02, 25.34], [-1.0, 9.16, 25.44], [1.23, 3.47, 25.67], [0.0, 2.12, 25.77], [0.59, 5.11, 25.99], [3.26, 5.51, 26.55], [-2.4, 9.05, 26.58], [1.45, 7.18, 26.77], [2.04, 3.02, 27.21], [0.18, 8.91, 27.26], [3.83, 1.39, 27.48], [-0.62, 3.66, 28.12], [3.9, 5.27, 28.2], [-0.04, 6.38, 28.48], [2.72, 7.07, 28.57], [-0.08, 1.07, 29.09], [-1.25, 8.84, 29.01], [2.59, 1.31, 29.37], [2.69, 4.71, 29.46], [1.15, 2.88, 29.56], [1.65, 6.62, 30.46], [0.23, 4.72, 30.78], [0.18, 8.21, 30.56], [3.93, 0.71, 30.99], [2.81, 8.48, 31.06], [0.1, 2.36, 31.66], [2.92, 3.11, 31.69], [-0.99, 4.19, 32.03], [3.5, 5.77, 31.99], [-0.94, 8.08, 32.43], [2.38, 0.55, 32.71], [0.89, 6.65, 32.78], [1.57, 2.39, 33.33], [-0.41, 3.95, 33.73], [2.15, 4.54, 34.18], [3.14, 7.39, 34.27], [1.76, 6.28, 34.31], [0.52, 6.8, 35.47], [4.42, 3.06, 59.8], [2.94, 1.84, 60.66], [4.06, 0.29, 59.48], [0.34, 7.87, 59.79], [1.53, 6.2, 58.68], [0.43, 4.02, 58.47], [1.98, 2.07, 58.43], [0.41, 0.18, 57.99], [-0.51, 8.0, 57.68], [3.39, 6.21, 57.1], [-0.87, 4.28, 56.6], [3.08, 2.55, 56.22], [4.55, 0.62, 55.89], [0.39, 8.27, 55.55], [1.94, 6.38, 55.1], [0.48, 4.45, 54.78], [1.92, 2.76, 54.29], [0.64, 0.93, 53.9], [-0.68, 8.56, 53.51], [3.18, 6.9, 53.03], [-0.74, 4.94, 52.69], [3.0, 3.11, 52.31], [4.54, 1.25, 51.92], [0.53, 8.8, 51.6], [1.97, 7.11, 51.1], [0.69, 5.28, 50.72], [1.92, 3.42, 50.33], [0.45, 1.76, 49.85], [-0.69, 9.29, 49.51], [3.05, 7.46, 49.13], [-0.74, 5.6, 48.74], [3.14, 3.66, 48.42], [4.58, 1.98, 47.92], [3.3, 0.14, 47.54], [1.98, 7.78, 47.15], [0.5, 6.12, 46.66], [1.91, 4.16, 46.33], [0.32, 2.33, 45.95], [1.87, 0.46, 45.56], [-2.14, 8.02, 45.24], [-0.71, 6.33, 44.74], [3.35, 4.5, 44.36], [4.58, 2.64, 43.96], [3.11, 0.98, 43.48], [1.97, 8.51, 43.15], [0.37, 6.68, 42.77], [1.92, 4.82, 42.38], [0.46, 2.88, 42.06], [1.9, 1.19, 41.56], [-1.94, 8.86, 41.19], [-0.76, 6.98, 40.82], [3.19, 5.25, 40.34], [-0.73, 3.28, 39.9], [2.98, 1.46, 39.57], [2.03, 9.12, 39.12], [0.59, 7.12, 39.03], [1.74, 5.22, 38.6], [0.6, 3.46, 37.83], [1.97, 1.67, 37.48], [-2.08, 9.47, 37.04], [-0.74, 7.47, 37.0], [3.04, 5.63, 36.79], [4.19, 3.68, 35.94], [3.13, 1.61, 35.55]], "relaxed_positions_A": [[4.6, 0.04, 6.54], [3.66, 0.22, 7.92], [-0.24, 8.56, 7.81], [3.15, 1.96, 8.05], [0.48, 2.31, 8.66], [3.98, 3.81, 8.99], [2.12, 9.16, 9.35], [3.08, 5.72, 9.25], [-1.43, 7.72, 9.58], [2.09, 0.47, 10.21], [1.22, 2.05, 10.21], [2.58, 3.23, 10.59], [0.05, 3.98, 10.6], [0.14, 7.28, 11.03], [1.61, 5.59, 11.15], [2.79, 7.54, 11.52], [0.01, 1.56, 11.46], [1.33, 9.14, 11.62], [4.4, 3.43, 12.61], [2.88, 1.56, 12.71], [2.95, 5.01, 12.79], [-1.1, 6.96, 13.09], [0.29, 5.25, 13.09], [0.3, 8.71, 13.58], [-2.28, 9.39, 13.68], [1.67, 1.02, 13.95], [0.85, 2.62, 14.03], [1.73, 4.89, 14.67], [2.83, 6.86, 14.89], [3.52, 3.26, 14.94], [1.56, 8.6, 15.39], [0.08, 6.72, 15.57], [2.31, 0.78, 15.6], [4.98, 1.17, 16.16], [0.23, 4.16, 16.38], [4.33, 2.81, 16.48], [-1.32, 6.61, 16.71], [2.78, 5.26, 16.82], [-1.96, 8.25, 17.03], [0.7, 8.65, 17.59], [2.94, 2.7, 17.63], [1.45, 0.82, 17.81], [-0.51, 6.16, 18.25], [0.18, 2.56, 18.31], [1.28, 4.54, 18.53], [2.16, 6.81, 19.16], [1.34, 8.41, 19.25], [5.3, 0.03, 19.52], [2.72, 0.72, 19.61], [2.73, 4.18, 20.09], [4.12, 2.46, 20.11], [0.07, 4.42, 20.42], [0.12, 7.86, 20.48], [-1.39, 6.01, 20.6], [1.61, 0.27, 21.55], [2.89, 7.91, 21.67], [0.16, 1.87, 21.73], [1.45, 3.83, 22.04], [2.83, 2.1, 22.06], [2.85, 5.56, 22.54], [0.27, 6.25, 22.63], [1.67, 7.37, 22.91], [0.85, 8.97, 22.99], [4.28, 1.75, 23.63], [0.05, 3.72, 23.84], [0.74, 0.12, 23.9], [-1.22, 5.46, 24.34], [2.63, 3.58, 24.53], [2.31, 7.13, 24.56], [-0.36, 7.52, 25.12], [2.78, 1.02, 25.34], [-1.0, 9.16, 25.44], [1.23, 3.47, 25.67], [0.0, 2.12, 25.77], [0.59, 5.11, 25.99], [3.26, 5.51, 26.55], [-2.4, 9.05, 26.58], [1.45, 7.18, 26.77], [2.04, 3.02, 27.21], [0.18, 8.91, 27.26], [3.83, 1.39, 27.48], [-0.62, 3.66, 28.12], [3.9, 5.27, 28.2], [-0.04, 6.38, 28.48], [2.72, 7.07, 28.57], [-0.08, 1.07, 29.08], [-1.25, 8.84, 29.04], [2.6, 1.3, 29.36], [2.68, 4.72, 29.44], [1.15, 2.87, 29.6], [1.66, 6.62, 30.49], [0.24, 4.73, 30.76], [0.2, 8.22, 30.56], [3.93, 0.71, 31.0], [2.83, 8.49, 31.06], [0.08, 2.36, 31.63], [2.9, 3.12, 31.66], [-1.01, 4.21, 32.0], [3.49, 5.8, 31.95], [-0.92, 8.08, 32.46], [2.37, 0.57, 32.67], [0.91, 6.68, 32.75], [1.55, 2.43, 33.32], [-0.43, 3.98, 33.66], [2.13, 4.55, 34.12], [3.15, 7.42, 34.24], [1.79, 6.3, 34.28], [0.53, 6.85, 35.41], [4.44, 3.0, 59.81], [2.96, 1.78, 60.67], [4.08, 0.23, 59.49], [0.36, 7.81, 59.8], [1.55, 6.14, 58.69], [0.45, 3.96, 58.48], [2.0, 2.01, 58.44], [0.43, 0.12, 58.0], [-0.49, 7.94, 57.69], [3.41, 6.15, 57.11], [-0.85, 4.22, 56.61], [3.1, 2.49, 56.23], [4.57, 0.56, 55.9], [0.41, 8.21, 55.56], [1.96, 6.32, 55.11], [0.5, 4.39, 54.79], [1.94, 2.7, 54.3], [0.66, 0.87, 53.91], [-0.66, 8.5, 53.52], [3.2, 6.84, 53.04], [-0.73, 4.88, 52.71], [3.01, 3.05, 52.32], [4.56, 1.19, 51.93], [0.55, 8.74, 51.61], [1.99, 7.05, 51.11], [0.71, 5.22, 50.73], [1.94, 3.36, 50.34], [0.47, 1.7, 49.86], [-0.67, 9.23, 49.52], [3.07, 7.4, 49.14], [-0.72, 5.54, 48.75], [3.16, 3.6, 48.43], [4.59, 1.92, 47.93], [3.31, 0.08, 47.55], [2.0, 7.72, 47.16], [0.52, 6.06, 46.67], [1.93, 4.1, 46.34], [0.34, 2.27, 45.96], [1.89, 0.4, 45.57], [-2.12, 7.96, 45.25], [-0.69, 6.27, 44.75], [3.37, 4.44, 44.37], [4.6, 2.58, 43.98], [3.12, 0.92, 43.49], [1.98, 8.45, 43.16], [0.39, 6.62, 42.78], [1.94, 4.76, 42.39], [0.48, 2.82, 42.07], [1.92, 1.13, 41.57], [-1.93, 8.8, 41.19], [-0.75, 6.92, 40.84], [3.19, 5.19, 40.33], [-0.72, 3.22, 39.94], [2.98, 1.42, 39.56], [2.04, 9.09, 39.14], [0.58, 7.1, 39.02], [1.79, 5.26, 38.55], [0.62, 3.45, 37.86], [1.97, 1.61, 37.48], [-2.11, 9.45, 37.02], [-0.72, 7.47, 36.99], [3.0, 5.67, 36.69], [4.17, 3.64, 36.1], [3.12, 1.62, 35.52]], "largest_force_eV_per_A": 0.016}, "notes_on_the_results": {"warnings": ["Y₂MoO₆'s bare levels, and so the dipole, are those of its partly filled plane, and may be far from a real surface's. So may the line-up, where the crystals hardly bond."]}, "run_times": ["structure search with the learned potential PET-MAD and D3 (172 atoms): 501 s on 16 vCPUs (AMD EPYC).", "r²SCAN+rVV10 potentials and edges of a bulk crystal in our DFT code, 2 runs (8 to 36 atoms): 5 to 29 s each on 16 vCPUs (AMD EPYC, Intel Xeon).", "HSE06 band edges of a bulk crystal in our DFT code (36 atoms): 14 s on 60 vCPUs (AMD EPYC).", "HSE06 band edges of a bulk crystal in our DFT code (8 atoms): 9 s on 16 vCPUs (AMD EPYC).", "r²SCAN+rVV10 relaxation of a slab in our DFT code, 7 runs (64 to 172 atoms): 105 to 1,234 s each on 16 vCPUs (AMD EPYC, Intel Xeon).", "r²SCAN+rVV10 single point of a slab in our DFT code, 7 runs (64 to 172 atoms): 57 to 594 s each on 16 vCPUs (Intel Xeon)."]}